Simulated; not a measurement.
{"formula": "V13Al3", "space_group": "Amm2", "property": "magnetic ground state among collinear orders", "method": {"name": "r²SCAN", "program": "dft", "known_error": "On metals of V to Ni other than oxides and halides in our tests, it told rightly whether a magnet has a net moment or is an antiferromagnet in 82 of 96, made strong magnets' net moments 14% too large on average, and gave moments to 13 of 22 that have no magnetic order. Its competing phases and elements may have used any of our builds. Put on one zero, their energies agreed within 0.13 meV per atom in nine of ten, but about one magnetic run in fifty ended in another state."}, "notes": ["The moments are spins alone, and a site's is that within a sphere whose radius is about 0.4 of its atom's shortest bond.", "A label such as V5 counts that element's sites, in the structure's order.", "Plain r²SCAN's moments in the antiferromagnetic metals that we tested were about right where the measured ones are large, but 1 to 2 μB too high where those are about 2 μB or less. Plain r²SCAN also gives moments, small or large, to many metals that have no magnetic order.", "r²SCAN's large moments on V made several metals' volumes over 5% too large in our tests."], "caution": "Some of these results are doubtful; see the notes after them.", "values": {"magnetic_order": "antiferromagnetic", "kind_of_order_is_decided_in_this_method": true, "net_moment_μB_per_formula_unit": 0.0, "site_moments_μB": {"V5": [1.43, -1.43], "V6": [1.62, -1.62], "V7": [1.46, -1.46]}, "list_of_orders": [{"order": "the ground state's order (spins opposed in all of the V5–V5 pairs at 2.78 Å)", "energy_meV_per_magnetic_atom": -99}, {"order": "spins opposed in all of the V3–V6 pairs at 2.62 Å and none of the V5–V5 pairs at 2.78 Å (0.3 μB on only 5/9 of the V)", "energy_meV_per_magnetic_atom": 0}]}, "structure": {"cell": {"a": 8.526, "b": 6.047, "c": 8.707}, "sites": [["V", "2a", 0, 0, 0], ["V", "2a", 0, 0, 0.4831], ["V", "2b", 0.5, 0, 0.0088], ["V", "4c", 0.253, 0, 0.7405], ["V", "4d", 0, 0.2301, 0.7418], ["V", "4e", 0.5, 0.2642, 0.2569], ["V", "8f", 0.2428, 0.2572, 0.4908], ["Al", "2b", 0.5, 0, 0.5032], ["Al", "4c", 0.2477, 0, 0.2424]], "relaxed_in": "r²SCAN", "starting_structure": "a guess, made by putting other elements into another crystal's structure, and relaxing or resizing it with learned potentials"}, "ground_state": {"method": "r²SCAN", "program": "dft", "energy_above_hull_meV_per_atom": 27}, "notes_on_the_results": {"notes": ["By their coarse meshes of k-points, the list's energies can be several meV off.", "An estimate puts this formula's other structure higher. It rests on a stored DFT result in the DFT code's r²SCAN.", "Spins are opposed in all of the V5–V5 pairs at 2.78 Å and in all of the V6–V6 pairs at 2.85 Å. The spins form alternating (012) layers, 1.8 Å apart.", "This is the lowest state found from 27 collinear starts. The list's distances and energies, per magnetic atom, are from rougher runs with fewer k-points, on one structure close to the final one. With the two compared states relaxed and with the full k-points, this state lies 76 meV per magnetic atom below the state without moments. The atoms that count as magnetic here are 62% of the V."]}}